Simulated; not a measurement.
{"property": "ideal shear strength", "host": "Co", "host_structure": "hcp", "load": "shear on (1 1 -2 2) along [1 1 -2 -3]", "series": ["Ideal strengths of hcp Co", "The ideal strength of hcp crystals in shear on (1 1 -2 2) along [1 1 -2 -3]"], "definition": "The crystal's (1 1 -2 2) planes, whose normal is z, are sheared evenly towards [1 1 -2 -3], which is x, with its atoms and the other five stresses relaxed. The ideal strength is the first peak of the true stress against the engineering strain, along a path that keeps the cell's periodicity and the symmetry that the load leaves. It is an upper bound for a crystal with no defects, and real ones usually fail far below it.", "method": "PBEsol, r²SCAN and RPBE each relaxed the crystal and followed its own path, in VASP 6.6.1 (a patched build), in a cell of 2 atoms with 17,496 k-points and Methfessel–Paxton smearing of 0.16 eV. All values are from plane waves to 600 eV and the PAW dataset Co_sv_GW. Stresses were corrected for the basis's Pulay stress. An optimiser of ours relaxed whatever the load's symmetry leaves free, until what was left should change the stress by about 1% or 0.02 GPa, though a point, even the peak, can be some 6% high where the crystal is about to give way. The highest point was then nudged, within that symmetry, and relaxed again more tightly. A fall of under 2% or 0.12 GPa isn't counted as a peak. The peak is the highest calculated point, so its strain can be off by half a step, and its stress can be about 2% low. The runs had collinear spin, from a ferromagnetic start. PBEsol's path was tested near its highest stress, and further back if it was unstable there. The test took the phonons by finite displacements (Phonopy), at the 8 wavevectors of a supercell of 16 atoms with 540 k-points, and long waves in every direction from the elastic constants under that stress. It misses instabilities at other wavevectors, and any that has healed by that strain. Wavevectors are in the conventional cell's reciprocal vectors. There is no spin–orbit coupling, zero-point motion or temperature.", "known_errors": "On the cases calculated so far, the main method missed its check against published measurements, most of them taken from abstracts or at second hand: a crystal's lowest limit in shear differed from the stress at an indenter's first pop-in by 38% (1.9 GPa) at the median of 22 crystals, and was the higher in 12, and the order was right in 83% of the pairs whose measurements differ by over 30%. In a sample of cases, a finer k-mesh with less smearing moved most peaks by under 1%, but several metals' by up to 7%. Where a curve pauses, the mesh can also decide whether that pause counts as the first peak, and so change the value severalfold. Single points in a second code, our DFT code, on the same structures gave most peak stresses within 2%, and all over 1 GPa within 6%. A metal's first slope is less certain than its peak. r²SCAN overstates ferromagnetic metals' moments, so PBEsol is the main method here.", "doubts": ["r²SCAN wrongly puts hcp Co 33 meV an atom above fcc, and in it the basal planes gain about 4 meV an atom by pairing up, even with no load. Where the load's symmetry allows, its path falls into that form, so an early peak of its own is probably the functional's fault.", "Some of these results are doubtful; see the notes after them."], "peak_stress_GPa": {"PBEsol": 11.4, "r2SCAN": 3.46, "RPBE": 7.84}, "agreement": "The methods span 7.94 GPa, or 105% of their mean size.", "strain_at_the_peak_percent": {"PBEsol": 11.2, "r2SCAN": 4.4, "RPBE": 9.4}, "how_the_path_ends": {"PBEsol and RPBE": "The stress passes through a smooth peak.", "r2SCAN": "The stress falls steeply or the crystal gives way between the peak and a strain of 4.8%."}, "earlier_instability": "In PBEsol no tested phonon or long wave is clearly unstable at a strain of 10.5%, where the stress is 100% of its highest.", "peak_stress_over_modulus_under_this_load_PBEsol": 0.081, "unstrained_crystal": {"space_group": "P6_3/mmc (194)", "conventional_cell_to_which_the_indices_refer": {"PBEsol": {"a_ang": 2.457, "c_ang": 3.969, "gamma": 120.0}, "r2SCAN": {"a_ang": 2.469, "c_ang": 4.014, "gamma": 120.0}, "RPBE": {"a_ang": 2.516, "c_ang": 4.071, "gamma": 120.0}}, "modulus_under_this_load_from_the_elastic_constants_PBEsol_GPa": 142, "the_same_from_a_parabola_through_the_path's_first_three_points_PBEsol_GPa": 143, "structure_PBEsol": {"cell_ang": [[0.647, -2.128, 1.045], [0.647, 2.128, 1.045], [-3.375, 0.0, 2.09]], "atoms_ang": ["Co -0.197 0.709 1.567", "Co -1.884 -0.709 2.612"]}}, "path_PBEsol": {"columns": ["strain_percent", "stress_GPa", "energy_meV_per_atom", "volume_change_percent", "strain_along_z_percent", "the_Co–Co_bond_that_stretches_most_ang", "moment_muB_per_cell"], "rows": ["0.0 | 0.0 | 0.0 | 0.0 | 0.0 | 2.458 | 3.14", "1.4 | 1.98 | 0.9 | 0.0 | 0.0 | 2.474 | 3.14", "3.5 | 4.86 | 5.5 | 0.1 | 0.2 | 2.502 | 3.14", "7.0 | 9.03 | 21.3 | 0.3 | 0.8 | 2.556 | 3.13", "8.8 | 10.5 | 32.3 | 0.5 | 1.4 | 2.587 | 3.14", "10.5 | 11.4 | 44.6 | 0.7 | 2.2 | 2.622 | 3.15", "11.2 | 11.4 | 50.0 | 0.8 | 2.6 | 2.638 | 3.16", "12.2 | 11.3 | 57.3 | 0.9 | 3.2 | 2.661 | 3.17", "14.0 | 10.7 | 69.3 | 1.2 | 4.3 | 2.702 | 3.2"]}, "tests_of_stability_PBEsol": {"columns": ["strain_percent", "lowest_phonon", "stiffness_of_the_softest_long_wave_GPa"], "rows": ["10.5 | 3.31 THz at q = (0, 0, 0.5) | 20.0"]}, "path_r2SCAN_strain_percent_and_stress_GPa": "0.0 0.01; 1.4 1.4; 2.4 2.37; 3.0 2.82; 3.5 3.21; 4.4 3.46", "path_RPBE_strain_percent_and_stress_GPa": "0.0 -0.01; 1.4 1.55; 3.5 3.83; 7.0 6.99; 8.8 7.78; 9.4 7.84; 10.5 7.67; 14.0 5.96", "at_the_highest_stress_PBEsol": {"space_group": "C2/c (15)", "stresses_xx_yy_zz_yz_xz_xy_GPa_tension_positive": [-0.01, 0.0, 0.0, 0.0, 11.4, 0.0], "bonds_in_the_cell_with_their_lengths_unstrained_and_here_ang": ["2 Co–Co: 2.46 to 2.64", "4 Co–Co: 2.46 to 2.46", "2 Co–Co: 2.44 to 2.43", "2 Co–Co: 2.44 to 2.42", "2 Co–Co: 2.44 to 2.36"], "structure": {"cell_ang": [[0.769, -2.076, 1.072], [0.769, 2.076, 1.072], [-3.165, 0.0, 2.143]], "atoms_ang": ["Co -0.022 0.748 1.608", "Co -1.605 -0.748 2.679"]}}, "notes_on_the_results": {"doubts": ["The functionals peak at very different strains, so they may not fail in the same way."]}, "run_times": ["PBEsol relaxation of the crystal, in VASP (2 atoms): 621 s on 16 vCPUs (AMD EPYC).", "PBEsol relaxations along the path, in VASP, 7 runs (2 atoms): 1,681 to 4,189 s each on 16 vCPUs (AMD EPYC).", "PBEsol phonons and stiffness of the unstrained crystal, in VASP (36 atoms): 15,939 s on 32 vCPUs (Intel Xeon).", "PBEsol phonons and stiffness of the strained crystal, in VASP (16 atoms): 13,087 s on 32 vCPUs (AMD EPYC).", "r²SCAN relaxation of the crystal, in VASP (2 atoms): 538 s on 16 vCPUs (AMD EPYC).", "r²SCAN relaxations along the path, in VASP, 9 runs (2 atoms): 2,944 to 8,326 s each on 16 vCPUs (AMD EPYC).", "RPBE relaxation of the crystal, in VASP (2 atoms): 219 s on 16 vCPUs (AMD EPYC).", "RPBE relaxations along the path, in VASP, 8 runs (2 atoms): 1,584 to 3,734 s each on 16 vCPUs (AMD EPYC, Intel Xeon)."]}